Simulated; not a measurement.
{"formula": "NbTe2", "space_group": "P6_3/mmc", "property": "Bader charges", "method": {"name": "r²SCAN+rVV10, with Bader's analysis of the density", "program": "our DFT code", "known_error": "In our tests on over 100 crystals, our DFT code's and VASP's mean charges of an element differed by 0.01 e in the median, and by about 0.3 e at most, in perchlorates, where our DFT code's match a calculation with all the electrons."}, "notes": ["A Bader charge is not an oxidation state: in a salt it's usually smaller, and in an alloy it also counts how the atoms share the space.", "Our own script averages the atoms' charges, and gives any maximum of the density on a bond between two like atoms of a non-metal or metalloid to those atoms.", "Electrons between the atoms, as in an electride, count as an atom's unless the density has a maximum there.", "The values leave out spin–orbit coupling.", "The remaining notes are on the crystal's structure and ground state.", "r²SCAN+rVV10 can give a metal moments that are too large, or that the real one lacks, and can choose the wrong order."], "caution": "The crystal's structure or ground state is in some doubt; see the notes after the results.", "structure": {"cell": {"a": 3.712, "c": 13.801}, "sites": [["Nb", "2b", 0, 0, 0.25], ["Te", "4f", "1/3", "2/3", 0.1185]], "relaxed_in": "r²SCAN+rVV10", "starting_structure": "a guess, made by putting other elements into a known structure and scaling its cell"}, "values": {"mean_charges_e": {"Nb": 1.21, "Te": -0.6}, "mean_basin_volumes_Å3": {"Nb": 16.0, "Te": 33.2}}, "ground_state": {"method": "r²SCAN+rVV10", "program": "our DFT code", "energy_above_hull_meV_per_atom": 0, "magnetic_order": "antiferromagnetic", "kind_of_order_is_decided_in_this_method": false}, "notes_on_the_results": {"notes": ["The remaining notes are on the crystal's structure and ground state.", "The magnetic order is undecided, since the lowest states are too close to rank with confidence."]}, "run_times": {"this_property": ["Our DFT code, r²SCAN+rVV10 single point with Bader charges (6 atoms, 676 k-points, spin-polarised): 1.9 min on 4 vCPUs (AMD EPYC)."]}}